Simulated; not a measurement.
{"material": "amorphous As₃₁Si₁₄Ge₈Se₄₇", "family": "chalcogenide glasses", "design": {"Ge": 8, "As": 31, "Sb": 0, "Si": 14, "Ga": 0, "chalcogens": {"Se": 100}}, "nominal_atomic_percent": {"As": 31, "Si": 14, "Ge": 8, "Se": 47.0}, "method": "One small cell of this glass, which a learned potential quenched from the melt. r²SCAN-D3 in the DFT code relaxed the atoms without spin, in a cell whose volume the potential had set, and HSE06 was run on the result. A gap lies between a cell's highest filled and lowest empty levels at Γ. The gap without tail states leaves about four orbitals per hundred atoms out of each band. The formation energy is from the elements' crystals, with no correction. The quench is many orders of magnitude faster than any real melt's, and the glass has no hydrogen or pores, so a deposited film may be denser or lighter. This composition may crystallise or unmix when it is really melted. In tests r²SCAN-D3 lowered the potential's resting cells by 20 to 75 meV/atom, so the potential's structures are approximate.", "check_against_measurements": "None of these values has been checked against measurements.", "atoms_in_the_cell": {"As": 24, "Ge": 6, "Se": 37, "Si": 11}, "shows_crystalline_order": false, "formation_energy_ev_per_atom": -0.137, "r2scan_gap_ev": 0.144, "r2scan_gap_without_tail_states_ev": 1.848, "hse06_gap_ev": 0.208, "hse06_gap_without_tail_states_ev": 2.348, "relaxation": {"converged": true, "steps": 22, "energy_change_ev": -1.298, "largest_force_left_ev_per_angstrom": 0.045}, "structure_from_the_learned_potential": {"cubic_cell_side_angstrom": 13.333, "positions_angstrom": {"As": [[0.362, 7.288, 10.414], [0.991, 3.116, 12.882], [12.527, 3.398, 11.193], [2.063, 12.555, 3.0], [6.283, 12.704, 6.671], [9.677, 0.28, 2.765], [4.343, 0.485, 9.524], [4.796, 2.649, 8.357], [3.151, 8.779, 9.288], [9.07, 4.869, 5.915], [10.165, 8.57, 5.407], [10.012, 7.976, 7.811], [2.558, 10.26, 12.855], [9.757, 11.136, 3.142], [6.874, 4.854, 0.2], [8.359, 3.008, 7.496], [8.462, 9.725, 8.645], [4.59, 3.263, 5.033], [2.779, 6.824, 10.779], [2.89, 2.571, 6.716], [4.766, 3.752, 0.95], [6.287, 1.984, 6.477], [10.431, 11.04, 5.522], [11.912, 10.678, 1.984]], "Ge": [[13.284, 4.727, 6.065], [8.667, 5.632, 2.307], [8.182, 11.042, 6.572], [5.212, 8.934, 6.587], [10.027, 10.903, 10.09], [3.678, 8.133, 12.647]], "Se": [[2.082, 4.813, 7.133], [1.892, 9.124, 3.312], [6.113, 4.659, 11.158], [9.705, 10.053, 12.306], [10.669, 3.062, 12.69], [5.507, 8.352, 8.862], [12.812, 6.17, 4.193], [11.983, 0.892, 2.211], [4.023, 7.183, 5.51], [0.113, 9.01, 12.107], [3.449, 10.545, 6.537], [6.358, 12.592, 9.02], [10.556, 6.439, 12.096], [9.658, 13.279, 10.086], [5.794, 1.748, 1.789], [12.23, 10.991, 9.24], [5.345, 0.972, 11.682], [9.121, 13.329, 0.429], [12.925, 2.553, 5.204], [8.162, 6.464, 7.504], [11.484, 8.317, 1.747], [12.794, 13.245, 12.131], [0.517, 12.136, 4.851], [6.006, 8.427, 12.174], [4.219, 12.738, 4.149], [11.682, 4.572, 7.861], [3.242, 10.813, 10.67], [7.646, 7.884, 2.113], [3.981, 7.051, 1.416], [2.551, 3.409, 11.026], [9.833, 1.342, 6.592], [7.306, 4.973, 4.262], [0.634, 5.386, 0.399], [2.042, 1.65, 2.727], [0.539, 8.389, 6.91], [6.977, 9.507, 5.146], [13.169, 1.122, 8.562]], "Si": [[2.39, 8.771, 5.545], [6.135, 7.075, 0.655], [11.917, 13.143, 9.984], [11.276, 8.475, 12.795], [12.7, 5.684, 11.862], [13.248, 10.131, 3.894], [11.17, 0.954, 0.07], [11.79, 2.362, 7.183], [4.625, 3.111, 11.954], [4.212, 1.55, 3.432], [12.483, 8.254, 5.101]]}}, "structure_relaxed_by_dft": {"cubic_cell_side_angstrom": 13.333, "positions_angstrom": {"As": [[0.403, 7.367, 10.623], [1.273, 3.115, 12.891], [12.994, 3.331, 10.996], [2.199, 12.716, 3.15], [6.284, 12.629, 7.133], [10.015, 0.514, 2.644], [4.207, 0.741, 9.586], [4.755, 2.963, 8.433], [2.925, 9.349, 9.309], [9.026, 4.801, 5.627], [10.123, 8.757, 5.331], [9.677, 7.705, 7.534], [2.854, 10.563, 13.081], [9.747, 11.42, 3.269], [6.89, 4.894, 0.365], [8.338, 3.28, 7.441], [8.361, 9.461, 8.631], [4.771, 3.51, 5.136], [2.876, 7.273, 10.58], [2.95, 2.775, 6.699], [4.887, 3.714, 1.197], [6.246, 2.138, 6.642], [10.434, 11.191, 5.685], [11.701, 10.609, 1.979]], "Ge": [[13.132, 4.705, 6.116], [8.871, 5.356, 2.096], [8.179, 11.093, 6.772], [5.043, 9.323, 6.481], [10.107, 10.486, 9.984], [3.69, 8.361, 12.644]], "Se": [[2.019, 5.006, 6.93], [1.788, 9.067, 3.112], [6.652, 4.12, 11.414], [9.646, 9.817, 12.227], [10.878, 2.741, 12.047], [5.285, 9.013, 8.821], [12.429, 6.104, 4.285], [12.287, 0.921, 1.844], [4.159, 7.411, 5.351], [0.069, 8.867, 12.481], [3.124, 10.7, 6.259], [6.381, 13.073, 9.428], [10.706, 6.254, 12.009], [9.723, 12.868, 10.037], [5.839, 1.608, 1.885], [12.346, 10.589, 9.17], [4.63, 0.894, 11.986], [9.325, 0.008, 0.356], [12.79, 2.533, 5.215], [7.695, 6.49, 6.834], [10.958, 8.309, 1.783], [12.954, 12.912, 11.926], [0.367, 12.138, 4.764], [6.098, 8.505, 12.315], [4.254, 12.92, 4.451], [11.601, 4.373, 7.995], [3.358, 11.19, 10.904], [7.359, 7.341, 2.515], [3.81, 6.886, 1.185], [2.846, 4.014, 11.237], [9.627, 1.309, 6.828], [7.794, 3.892, 3.829], [0.522, 5.144, 0.649], [2.151, 1.813, 2.911], [0.625, 8.219, 6.79], [6.89, 9.884, 5.147], [13.067, 0.75, 8.29]], "Si": [[2.355, 8.775, 5.325], [6.034, 7.074, 0.726], [11.989, 12.766, 9.833], [11.219, 8.306, 12.845], [12.906, 5.54, 11.947], [13.178, 10.091, 3.764], [11.383, 0.786, 13.082], [11.676, 2.215, 7.183], [4.727, 3.147, 12.205], [4.339, 1.7, 3.611], [12.406, 8.275, 5.127]]}}, "run_times": ["a learned potential's quench at 0.5 K/ps in LAMMPS, 4 melts to a run, 4 runs (400 atoms): 4,941 to 7,589 s each on 4 vCPUs (AMD EPYC, Intel Xeon).", "a learned potential's quench of 6 small cells in LAMMPS (78 atoms): 225 s on 4 vCPUs (AMD EPYC).", "r²SCAN-D3 relaxation, 6 runs (77 to 81 atoms): 93 to 1,005 s each on 16 vCPUs (Intel Xeon).", "r²SCAN-D3 single point, 6 runs (77 to 81 atoms): 15 to 28 s each on 16 vCPUs (Intel Xeon).", "HSE06 single point, 6 runs (77 to 81 atoms): 39 to 87 s each on 16 vCPUs (Intel Xeon)."]}